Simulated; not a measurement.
{"formula": "Y2TiCo16", "space_group": "R3m", "property": "magnetocrystalline anisotropy and orbital moments", "method": {"name": "r²SCAN with spin–orbit coupling, in the projected form, by second variation, summed by tetrahedra, without the spins' canting", "program": "dft", "known_error": "On 20 ferromagnetic metals in our tests, given their measured structures and orders, it had the measured easy direction for 16 and the anisotropy constant within a factor of two for 10, but another order can reverse its sign. r²SCAN has no unique form for spins that can tilt. On 60 random magnets with small cells, in the DFT code but with smearing, older PAW data and coarser k-meshes, the spin–orbit part in its multicollinear form, which we trust less, differed from the projected form's by a median of 21%, and had the other sign for 6."}, "notes": ["The anisotropy field is 2K/M, the magnetic hardness is √(K/μ₀M²), and the bound on the energy product is for a coercivity as large as that field.", "The anisotropy is for 0 K, and includes the dipolar energy. We haven't tested the orbital moments against measurements.", "An element's sites are numbered as they come in the structure.", "The remaining notes are on the crystal's structure and ground state.", "r²SCAN can give a metal moments that are too large, or that the real one lacks, and can choose the wrong order."], "structure": {"cell": {"a": 8.316, "c": 12.211}, "sites": [["Y", "3a", 0, 0, 0], ["Y", "3a", 0, 0, 0.3038], ["Ti", "3a", 0, 0, 0.5629], ["Co", "3a", 0, 0, 0.7565], ["Co", "9b", 0.1646, 0.8354, 0.8311], ["Co", "9b", 0.1666, 0.8334, 0.1434], ["Co", "9b", 0.1694, 0.8306, 0.4892], ["Co", "18c", 0.001, 0.2936, 0.6576]], "relaxed_in": "r²SCAN", "starting_structure": "a guess, made by putting other elements into another crystal's structure, and relaxing or resizing it with learned potentials"}, "values": {"anisotropy_constant_MJ_per_m3": 0.51, "anisotropy_energy_meV_per_magnetic_atom": 0.049, "easy_axis": "c", "direction_is_clear_of_the_k_point_error": true, "anisotropy_field_T": 1.1, "magnetic_hardness_parameter": 0.66, "bound_on_the_energy_product_kJ_per_m3": 294, "spin_magnetisation_T": 1.22, "orbital_moments_μB": {"spins along c": {"Y1": -0.023, "Y2": -0.025, "Ti": -0.024, "Co1": 0.053, "Co2": 0.086, "Co3": 0.094, "Co4": 0.074, "Co5": 0.095}, "spins along a": {"Y1": -0.019, "Y2": -0.02, "Ti": -0.025, "Co1": 0.08, "Co2": 0.087, "Co3": 0.094, "Co4": 0.076, "Co5": 0.084}}}, "ground_state": {"method": "r²SCAN", "program": "dft", "energy_above_hull_meV_per_atom": 0, "magnetic_order": "ferrimagnetic"}, "notes_on_the_results": {"notes": ["Spin–orbit coupling is added to the collinear state by second variation. In r²SCAN the spin moments within atomic spheres are Y1 −0.27, Y2 −0.25, Ti −0.57, Co1 1.77, Co2 1.90, Co3 1.82, Co4 1.81, Co5 1.88 μB. The magnetic atoms are taken to be those of Co1, Co2, Co3, Co4 and Co5.", "The easy axis is c. Spins at right angles to it, along a, cost 0.049 meV per magnetic atom more, so K = 0.51 MJ/m³, to within about 0.06 from the k-points and how they are summed.", "In meV per magnetic atom, the energy along a less that along c is made of +0.052 from spin–orbit coupling in second variation with smearing, −0.011 from removing the smearing and +0.008 from the dipolar fields between the atoms (without a sample's shape). Half the change in each element's spin–orbit energy is Y +0.001, Ti +0.001, Co +0.050. That splits what two elements cause together equally between them, and would add up to the first part if second order were exact.", "Orbital moments are means over a site's atoms, projected on orthogonalised (Löwdin) atomic orbitals, in second variation, and positive where parallel to the atom's spin.", "The dipolar part is summed over the spin density of the run without spin–orbit coupling. It leaves out each atom's field on itself, taking an atom to be all the points that lie nearest to it.", "In its projected form, r²SCAN sees the spin density only along the direction that is being tested, so a tilt of the spins away from that direction has no exchange field. Symmetry lets the spins cant when they lie along some of these directions. The projected form leaves out the energy of that canting, which can exceed the whole anisotropy, and reverse its sign.", "The finest k-mesh has 1,400 points. The directions' energies are summed on it by tetrahedra, which have no smearing but converge more slowly with the k-mesh. The density, the spin and orbital moments and the elements' shares have a Gaussian smearing of 0.1 eV. The PAW data and the cutoff, of 561 eV, are the defaults of the DFT code."]}, "run_times": {"this_property": ["r²SCAN single point (19 atoms, 175 k-points, spin-polarised): 43 s on 8 vCPUs (Intel Xeon).", "NumPy and SciPy, dipolar sum over the spin density: 9 s on 8 vCPUs (Intel Xeon).", "r²SCAN single point with force-theorem magnetic anisotropy, continued from the converged state (19 atoms, 175 k-points, 1,400-point k-mesh for the non-self-consistent bands, spin-polarised): 11 min on 8 vCPUs (Intel Xeon).", "Together these used 98 vCPU-minutes."]}}